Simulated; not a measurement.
{"reaction": "Al(CH3CH(CH3)O)(CH3)2 + CH3 → Al(CH3CH(CH2)O)(CH3)2 + CH4", "what": "Abstraction in the gas: CH3 takes H from C.", "abbreviations": {"CH3CH(CH3)O": "isopropoxide"}, "about": "One reaction of two uncharged molecules in the gas. The first is a precursor for atomic layer or chemical vapour deposition, a fragment of one or the product of its earlier exchanges, and the other a co-reactant, etchant, by-product or radical that it may meet. Such reactions run where doses overlap, and are only analogues of those on a surface. The reaction was listed by rule, so the same pair may react faster in another way, and its molecules may never have been made. Each is taken as a monomer, though some, such as BH3 and many of Al's, dimerise. Formulas show which atoms are joined, and no multiple bonds.", "method": {"program": "PySCF 2.15.1, in Gaussian basis sets with density fitting. Elements beyond Kr have scalar-relativistic core potentials, and lighter ones no relativity.", "search": "The learned potential OrbMol-v2 searched each molecule's shapes, conformers and spins. It sought the path from random guesses with the bonds half made, and by drawing the free molecules together, and followed each saddle down on both sides. Isomers of one complex are taken to interconvert freely.", "structures": "The lowest few forms of each molecule and the lowest path's saddles were relaxed in ωB97X-D3(BJ), in def2-TZVP with def2-SVP on C and H. So were that path's intermediates, and the reactants' complex and the deepest one where the potential binds them by over 34 kJ/mol, in one whole spin. That functional also gave the harmonic vibrations (by finite differences), the dipoles, the Mayer bond orders and the Hirshfeld charges, whose free atoms are spherical, spin-restricted Hartree–Fock ones.", "energies": "Single points on those structures in def2-TZVPD, with no counterpoise correction. ωB97M-V is the main method, and each molecule has the spin that is lowest in it. Open shells are unrestricted, and so is a singlet saddle, pair's complex or molecule with a partly filled d shell, where ωB97X-D3(BJ) finds that lower. Those states were tested for stability only in that functional, from which the others start. The d⁰ molecules of Cr, Ru and Os were tested too, unless a doubt says otherwise, but are taken as open shells only where all four functionals prefer that by 8 kJ/mol or more, since exact exchange favours it. Other singlet molecules are restricted and untested. r²SCAN has no exact exchange, and usually puts barriers too low. Spin–orbit coupling is left out, but for the levels of free O, OH and halogen atoms, which are from separate first-order PBE0 runs in our DFT code.", "CCSD(T)": "On restricted Hartree–Fock orbitals with a frozen core, in def2-TZVPP, plus MP2's change on going to def2-QZVPP. It isn't extrapolated to a complete basis. Transition metals' outer s and p shells, and the d shells of Ga to Br and In to I, are correlated in these valence bases with no counterpoise correction, which overbinds their saddles and complexes (by up to 26 kJ/mol, or 39%, in a few tests in MP2).", "thermal_terms": "Ideal gases at 1 bar, of rigid rotors with unscaled harmonic vibrations, each in one conformer. The entropy of modes under about 100 cm⁻¹ is damped by Grimme's formula. All the methods share these terms.", "rates": "Transition-state theory from the free reactants over each saddle, with Eckart's tunnelling. That is in series with their meeting, as hard spheres 5 Å across, and with the products' parting, by detailed balance with such a meeting (or for a single product, with its falling apart at kT/h). They're forward rates, in the limit of high pressure, with any complex in a steady state. An error of 10 kJ/mol changes one eightfold at 300 °C. The shared entropies' error can be tenfold too, and isn't in the spread."}, "known_errors": ["Against measurements on small molecules, ωB97M-V missed three of our five marks. Its reaction enthalpies are off by 7 kJ/mol on average (8%) in 27 cases with no transition metal, which passed, and by 20 (24%) in 14 with one, which missed. Its 16 rates of abstraction are off threefold on average, which passed. Its 12 other rates are off twentyfold, and their changes between like cases by 106%, which missed. The worst are its only two of transition metals: Ti(NMe2)4 with NH3 is ten million times too slow, for no known reason, and Fe(CO)4 with H2, which changes spin, 20,000 times too fast. Its 20 activation energies are off by 7 kJ/mol (42%), which missed. In that order CCSD(T), which lacks that Ti case, is off by 6%, 16%, elevenfold, eightfold and 21%. Four more cases have no calculated rate. Nearly all the rates are of silanes and germanes, and none is of Mo, W, Ru, Rh or Ir, nor of an exchange between centres, a silylation, an addition to an oxo or a transfer of O.", "In 47 random cases with a rate, most of them small, a separate search from other random starts gave one over ten times higher in 1 (2%), by 300,000 times, and over ten times lower in 2.", "DFT refines only the potential's lowest saddle for a stage, unless that fails. "], "molecules": {"Al(CH3CH(CH3)O)(CH3)2": {"spin": "singlet", "reacting_bonds": ["C–H 1.10 Å, order 0.97"], "charges_e": ["Al +0.61", "C -0.12"], "dipole_D": 0.99, "symmetry_number": 1}, "CH3": {"spin": "doublet", "dipole_D": 0.0, "symmetry_number": 6}, "Al(CH3CH(CH2)O)(CH3)2": {"spin": "doublet", "charges_e": ["Al +0.60"], "dipole_D": 1.06, "symmetry_number": 1}, "CH4": {"spin": "singlet", "reacting_bonds": ["C–H 1.10 Å, order 1.00"], "dipole_D": 0.0, "symmetry_number": 12}}, "reaction_enthalpy_at_298_K_kJ_mol": {"ωB97M-V": -10.0, "PW6B95-D3(BJ)": -13.9, "PBE0-D3(BJ)": -12.0, "r²SCAN-D4": -11.4, "CCSD(T)": -6.3, "range": "7.6 kJ/mol, 71% of their mean size", "signs": "agree"}, "of_which_zero_point_kJ_mol": 0.7, "reaction_entropy_at_298_K_J_mol_K": -8.8, "ωB97M-V_reaction_free_energy_at_1_bar_kJ_mol": {"100 °C": -6.8, "200 °C": -6.0, "300 °C": -5.3, "400 °C": -4.6}, "paths": [{"whole_spin": "doublet", "tries": 224, "path": "The lowest found. A lower one may exist.", "stages": [{"saddle_between": "the reactants' complex and the products' complex, by descents on the potential, whose saddle is like this one", "imaginary_mode_cm-1": "1822i", "enthalpy_over_the_free_reactants_at_298_K_kJ_mol": {"ωB97M-V": 50.6, "PW6B95-D3(BJ)": 40.5, "PBE0-D3(BJ)": 36.6, "r²SCAN-D4": 36.4, "range": "14.2 kJ/mol, 35% of their mean size", "signs": "agree"}, "of_which_zero_point_kJ_mol": -2.5, "entropy_at_298_K_J_mol_K": -153.6, "parting": ["C–H 1.32 Å, order 0.54"], "forming": ["C–H 1.38 Å, order 0.52"], "charge_on_the_first_reactants_atoms_e": -0.02, "spin_on_them": 0.52, "structure_Å": "Al 0.00 0.00 0.00; C 1.17 0.83 -1.31; H 0.79 0.72 -2.34; H 1.28 1.91 -1.12; H 2.19 0.40 -1.28; C 0.49 -0.20 1.88; H -0.15 -0.92 2.42; H 1.53 -0.54 1.99; H 0.41 0.76 2.40; C -3.90 -0.90 -0.15; H -4.06 0.07 0.34; H -4.12 -0.79 -1.22; H -4.60 -1.64 0.28; C -2.45 -1.35 0.04; H -2.26 -1.45 1.13; C -2.18 -2.70 -0.61; H -0.88 -2.89 -0.49; H -2.66 -3.56 -0.12; H -2.34 -2.69 -1.70; O -1.58 -0.39 -0.51; C 0.49 -3.00 -0.38; H 0.69 -4.03 -0.68; H 0.74 -2.80 0.67; H 0.92 -2.28 -1.09"}], "lowest_complexes_found": [{"what": "the reactants' complex", "enthalpy_over_the_free_reactants_at_298_K_kJ_mol": {"ωB97M-V": -22.8, "PW6B95-D3(BJ)": -28.0, "PBE0-D3(BJ)": -27.5, "r²SCAN-D4": -29.8, "range": "7.0 kJ/mol, 26% of their mean size", "signs": "agree"}, "entropy_at_298_K_J_mol_K": -132.9, "parting": ["C–H 1.10 Å, order 0.97"], "forming": ["C–H 3.76 Å, order 0.00"], "other_bonds_between_the_two": ["Al–C 2.47 Å, order 0.37"], "charge_on_the_first_reactants_atoms_e": -0.16, "spin_on_them": 0.19}]}], "rates": {"°C": [100, 200, 300, 400], "log10_rate_constant_cm3_per_molecule_and_s": {"ωB97M-V": [-20.4, -19.2, -18.3, -17.6], "PW6B95-D3(BJ)": [-19.1, -18.1, -17.4, -16.8], "PBE0-D3(BJ)": [-18.5, -17.7, -17.0, -16.5], "r²SCAN-D4": [-18.5, -17.7, -17.0, -16.5], "range": [1.9, 1.5, 1.3, 1.1]}, "ωB97M-V_log10_chance_per_collision": [-11.2, -10.0, -9.2, -8.5], "ωB97M-V_limited_at_300_°C_by": "a saddle", "ωB97M-V_tunnelling_factor_at_the_highest_saddle": [13.0, 4.4, 2.7, 2.0]}, "run_times": ["search over shapes, conformers and spins, with the learned potential OrbMol-v2, 4 runs (4 to 20 atoms): 9 to 82 s each on 4 vCPUs (AMD EPYC, Intel Xeon).", "ωB97X-D3(BJ) relaxations and vibrations, and single points in four functionals, in PySCF, 2 runs (19 to 20 atoms): 726 to 1,363 s each on 8 vCPUs (AMD EPYC, Intel Xeon).", "ωB97X-D3(BJ) relaxations and vibrations, and single points in four functionals, in PySCF, 2 runs (4 to 5 atoms): 15 to 17 s each on 4 vCPUs (AMD EPYC).", "search for a reaction's path, with the learned potential OrbMol-v2, 2 runs (24 atoms): 408 to 562 s each on 16 vCPUs (AMD EPYC, Intel Xeon).", "ωB97X-D3(BJ) saddle search and vibrations, and single points in four functionals, in PySCF (24 atoms): 2,441 s on 8 vCPUs (AMD EPYC).", "ωB97X-D3(BJ) relaxation of a complex, its vibrations, and single points in four functionals, in PySCF (24 atoms): 1,994 s on 8 vCPUs (AMD EPYC).", "CCSD(T) in a triple-zeta basis, and MP2 in that and a quadruple-zeta one, in PySCF (20 atoms): 2,099 s on 16 vCPUs (Intel Xeon).", "CCSD(T) in a triple-zeta basis, and MP2 in that and a quadruple-zeta one, in PySCF, 2 runs (4 to 5 atoms): 7 to 11 s each on 4 vCPUs (AMD EPYC).", "CCSD(T) in a triple-zeta basis, and MP2 in that and a quadruple-zeta one, in PySCF (19 atoms): 10,458 s on 32 vCPUs (AMD EPYC)."]}